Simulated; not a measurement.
{"reaction": "Cu(acac)2 + Si2H6 → CuH(acac) + CH3C(O)CHC(CH3)OSiH2SiH3", "what": "Exchange of ligands in the gas: acac on Cu changes places with H on the Si of Si2H6.", "abbreviations": {"acac": "acetylacetonate, C5H7O2"}, "about": "One reaction of two uncharged molecules in the gas. The first is a precursor for atomic layer or chemical vapour deposition, a fragment of one or the product of its earlier exchanges, and the other a co-reactant, etchant, by-product or radical that it may meet. Such reactions run where doses overlap, and are only analogues of those on a surface. The reaction was listed by rule, so the same pair may react faster in another way, and its molecules may never have been made. Each is taken as a monomer, though some, such as BH3 and many of Al's, dimerise. Formulas show which atoms are joined, and no multiple bonds.", "method": {"program": "PySCF 2.15.1, in Gaussian basis sets with density fitting. Elements beyond Kr have scalar-relativistic core potentials, and lighter ones no relativity.", "search": "The learned potential OrbMol-v2 searched each molecule's shapes, conformers and spins. It sought the path from random guesses with the bonds half made, and by drawing the free molecules together, and followed each saddle down on both sides. Isomers of one complex are taken to interconvert freely.", "structures": "The lowest few forms of each molecule and the lowest path's saddles were relaxed in ωB97X-D3(BJ), in def2-TZVP with def2-SVP on C and H. So were that path's intermediates, and the reactants' complex and the deepest one where the potential binds them by over 34 kJ/mol, in one whole spin. That functional also gave the harmonic vibrations (by finite differences), the dipoles, the Mayer bond orders and the Hirshfeld charges, whose free atoms are spherical, spin-restricted Hartree–Fock ones.", "energies": "Single points on those structures in def2-TZVPD, with no counterpoise correction. ωB97M-V is the main method, and each molecule has the spin that is lowest in it. Open shells are unrestricted, and so is a singlet saddle, pair's complex or molecule with a partly filled d shell, where ωB97X-D3(BJ) finds that lower. Those states were tested for stability only in that functional, from which the others start. The d⁰ molecules of Cr, Ru and Os were tested too, unless a doubt says otherwise, but are taken as open shells only where all four functionals prefer that by 8 kJ/mol or more, since exact exchange favours it. Other singlet molecules are restricted and untested. r²SCAN has no exact exchange, and usually puts barriers too low. Spin–orbit coupling is left out, but for the levels of free O, OH and halogen atoms, which are from separate first-order PBE0 runs in our DFT code.", "thermal_terms": "Ideal gases at 1 bar, of rigid rotors with unscaled harmonic vibrations, each in one conformer. The entropy of modes under about 100 cm⁻¹ is damped by Grimme's formula. All the methods share these terms.", "rates": "Transition-state theory from the free reactants over each saddle, with Eckart's tunnelling. That is in series with their meeting, as hard spheres 5 Å across, and with the products' parting, by detailed balance with such a meeting (or for a single product, with its falling apart at kT/h). They're forward rates, in the limit of high pressure, with any complex in a steady state. An error of 10 kJ/mol changes one eightfold at 300 °C. The shared entropies' error can be tenfold too, and isn't in the spread."}, "known_errors": ["Against measurements on small molecules, ωB97M-V missed three of our five marks. Its reaction enthalpies are off by 7 kJ/mol on average (8%) in 27 cases with no transition metal, which passed, and by 20 (24%) in 14 with one, which missed. Its 16 rates of abstraction are off threefold on average, which passed. Its 12 other rates are off twentyfold, and their changes between like cases by 106%, which missed. The worst are its only two of transition metals: Ti(NMe2)4 with NH3 is ten million times too slow, for no known reason, and Fe(CO)4 with H2, which changes spin, 20,000 times too fast. Its 20 activation energies are off by 7 kJ/mol (42%), which missed. In that order CCSD(T), which lacks that Ti case, is off by 6%, 16%, elevenfold, eightfold and 21%. Four more cases have no calculated rate. Nearly all the rates are of silanes and germanes, and none is of Mo, W, Ru, Rh or Ir, nor of an exchange between centres, a silylation, an addition to an oxo or a transfer of O.", "In 47 random cases with a rate, most of them small, a separate search from other random starts gave one over ten times higher in 1 (2%), by 300,000 times, and over ten times lower in 2.", "DFT refines only the potential's lowest saddle for a stage, unless that fails. "], "molecules": {"Cu(acac)2": {"spin": "doublet", "reacting_bonds": ["Cu–O 1.92 Å, order 0.58; summed over that group's 2 donor atoms, 1.16"], "charges_e": ["Cu +0.65"], "dipole_D": 0.0, "symmetry_number": 4}, "Si2H6": {"spin": "singlet", "reacting_bonds": ["Si–H 1.49 Å, order 0.95"], "charges_e": ["Si +0.20"], "dipole_D": 0.0, "symmetry_number": 6}, "CuH(acac)": {"spin": "doublet", "reacting_bonds": ["Cu–H 1.50 Å, order 0.94"], "charges_e": ["Cu +0.52"], "dipole_D": 3.43, "symmetry_number": 1}, "CH3C(O)CHC(CH3)OSiH2SiH3": {"spin": "singlet", "reacting_bonds": ["Si–O 1.70 Å, order 0.93; summed over that group's 2 donor atoms, 1.09"], "charges_e": ["Si +0.28"], "dipole_D": 3.68, "symmetry_number": 1}}, "reaction_enthalpy_at_298_K_kJ_mol": {"ωB97M-V": 109.7, "PW6B95-D3(BJ)": 115.6, "PBE0-D3(BJ)": 119.2, "r²SCAN-D4": 126.8, "range": "17.1 kJ/mol, 15% of their mean size", "signs": "agree"}, "of_which_zero_point_kJ_mol": 1.2, "reaction_entropy_at_298_K_J_mol_K": 36.4, "ωB97M-V_reaction_free_energy_at_1_bar_kJ_mol": {"100 °C": 95.8, "200 °C": 91.8, "300 °C": 87.7, "400 °C": 83.6}, "paths": [{"whole_spin": "doublet", "tries": 208, "path": "The lowest found. A lower one may exist.", "stages": [{"saddle_between": "the reactants' complex and the products' complex, by descents on the potential, whose saddle is like this one", "imaginary_mode_cm-1": "66i", "enthalpy_over_the_free_reactants_at_298_K_kJ_mol": {"ωB97M-V": 79.1, "PW6B95-D3(BJ)": 71.5, "PBE0-D3(BJ)": 76.4, "r²SCAN-D4": 73.8, "range": "7.6 kJ/mol, 10% of their mean size", "signs": "agree"}, "of_which_zero_point_kJ_mol": 5.5, "entropy_at_298_K_J_mol_K": -170.9, "parting": ["Cu–O 2.05 Å, order 0.34; summed over that group's 2 donor atoms, 0.41", "Si–H 1.73 Å, order 0.39"], "forming": ["Cu–H 1.60 Å, order 0.54", "Si–O 1.83 Å, order 0.66; summed over that group's 2 donor atoms, 0.73"], "other_bonds_between_the_two": ["Cu–Si 2.77 Å, order 0.25"], "charge_on_the_first_reactants_atoms_e": 0.24, "spin_on_them": 0.84, "structure_Å": "Cu 0.00 0.00 0.00; C -1.25 0.52 4.11; H -0.47 0.50 4.89; H -1.32 1.56 3.75; H -2.21 0.21 4.54; C -0.82 -0.36 2.97; O 0.28 0.03 2.37; C -1.53 -1.48 2.61; H -2.39 -1.77 3.22; C -1.23 -2.27 1.46; C -1.95 -3.56 1.22; H -1.19 -4.36 1.11; H -2.48 -3.49 0.26; H -2.65 -3.82 2.02; O -0.37 -1.93 0.60; C -3.95 1.10 -1.01; H -4.36 1.02 0.01; H -4.24 0.18 -1.55; H -4.38 1.97 -1.51; C -2.44 1.16 -0.92; O -1.89 0.19 -0.30; C -1.76 2.23 -1.52; H -2.35 3.00 -2.02; C -0.36 2.38 -1.52; C 0.26 3.57 -2.21; H 0.87 4.13 -1.49; H -0.49 4.24 -2.66; H 0.94 3.21 -3.00; O 0.47 1.59 -0.98; Si 2.47 -2.81 0.61; H 1.71 -4.06 0.90; H 3.90 -3.12 0.91; H 2.37 -2.55 -0.86; Si 1.70 -1.03 1.93; H 2.83 -0.15 2.31; H 1.40 -1.86 3.16; H 1.53 -0.20 0.42"}], "lowest_complexes_found": [{"what": "the products' complex", "enthalpy_over_the_free_reactants_at_298_K_kJ_mol": {"ωB97M-V": 50.1, "PW6B95-D3(BJ)": 54.9, "PBE0-D3(BJ)": 61.9, "r²SCAN-D4": 65.6, "range": "15.5 kJ/mol, 27% of their mean size", "signs": "agree"}, "entropy_at_298_K_J_mol_K": -170.0, "parting": ["Cu–O 3.55 Å, order 0.00", "Si–H 4.91 Å, order 0.00"], "forming": ["Cu–H 1.52 Å, order 0.91", "Si–O 1.70 Å, order 0.92; summed over that group's 2 donor atoms, 1.08"], "other_bonds_between_the_two": ["Cu–Si 3.06 Å, order 0.15", "Cu–H 1.91 Å, order 0.18"], "charge_on_the_first_reactants_atoms_e": 0.14, "spin_on_them": 0.73}]}], "rates": {"°C": [100, 200, 300, 400], "log10_rate_constant_cm3_per_molecule_and_s": {"ωB97M-V": [-26.5, -24.1, -22.5, -21.3], "PW6B95-D3(BJ)": [-25.4, -23.2, -21.8, -20.7], "PBE0-D3(BJ)": [-26.1, -23.8, -22.2, -21.1], "r²SCAN-D4": [-25.9, -23.5, -22.0, -20.9], "range": [1.1, 0.9, 0.7, 0.6]}, "ωB97M-V_log10_chance_per_collision": [-17.0, -14.6, -13.0, -11.9], "ωB97M-V_limited_at_300_°C_by": "a saddle", "ωB97M-V_tunnelling_factor_at_the_highest_saddle": [1.0, 1.0, 1.0, 1.0]}, "doubts": ["Some of these results are doubtful; see the notes after them."], "notes_on_the_results": {"doubts": ["DFT didn't confirm the potential's lowest saddle for a stage of the doublet path, so the one given is from its next, which was up to 39 kJ/mol higher."]}, "run_times": ["search over shapes, conformers and spins, with the learned potential OrbMol-v2 (29 atoms): 70 s on 16 vCPUs (Intel Xeon).", "ωB97X-D3(BJ) relaxations and vibrations, and single points in four functionals, in PySCF (29 atoms): 5,651 s on 16 vCPUs (AMD EPYC).", "search over shapes, conformers and spins, with the learned potential OrbMol-v2, 3 runs (8 to 21 atoms): 16 to 72 s each on 4 vCPUs (AMD EPYC, Intel Xeon).", "ωB97X-D3(BJ) relaxations and vibrations, and single points in four functionals, in PySCF (8 atoms): 60 s on 4 vCPUs (AMD EPYC).", "ωB97X-D3(BJ) relaxations and vibrations, and single points in four functionals, in PySCF, 2 runs (16 to 21 atoms): 1,073 to 1,817 s each on 8 vCPUs (AMD EPYC).", "search for a reaction's path, with the learned potential OrbMol-v2, 2 runs (37 atoms): 3,122 to 3,197 s each on 16 vCPUs (AMD EPYC).", "a saddle search in PySCF, with no result as it passed its time limit: 60,004 s on 32 vCPUs (AMD EPYC).", "ωB97X-D3(BJ) saddle search and vibrations, and single points in four functionals, in PySCF (37 atoms): 38,929 s on 60 vCPUs (Intel Xeon).", "ωB97X-D3(BJ) relaxation of a complex, its vibrations, and single points in four functionals, in PySCF (37 atoms): 11,210 s on 32 vCPUs (AMD EPYC)."]}